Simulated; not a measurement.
{"formula": "SrZnIn6", "space_group": "P4/mmm", "property": "plasma frequency and Fermi velocity", "method": {"name": "r²SCAN", "program": "The DFT code and BoltzTraP2 26.3.1", "known_error": "In our tests on 28 metals, its plasma frequencies missed the measured ones by 13% in the median and were mostly too high, most of all in the magnets Fe and FeSn, at 1.7 and 2.6 times the measured."}, "notes": ["BoltzTraP2 interpolated the bands from 4180 irreducible k-points. The sums over the Fermi surface are at 300 K, without spin–orbit coupling. The plasma frequency is Drude's, unscreened. All electrons are taken to have one mean free path λ, which isn't calculated. Correlations that make electrons heavier are left out."], "values": {"plasma_frequency_eV": 5.08, "rms_fermi_velocity_1e5_m_per_s": 9.68, "resistivity_times_mean_free_path_1e-16_ohm_m2": 19.8, "lowest_plasma_frequency_eV": 3.32, "highest_plasma_frequency_eV": 5.76, "resistivity_times_mean_free_path_along_best_axis_1e-16_ohm_m2": 16.1, "resistivity_times_mean_free_path_along_worst_axis_1e-16_ohm_m2": 36.4}, "structure": {"cell": {"a": 4.976, "c": 8.751}, "sites": [["Sr", "1a", 0, 0, 0], ["Zn", "1b", 0, 0, 0.5], ["In", "2h", 0.5, 0.5, 0.1576], ["In", "4i", 0, 0.5, 0.3315]], "relaxed_in": "r²SCAN", "starting_structure": "a guess, made by putting other elements into a known structure and scaling its cell"}, "ground_state": {"method": "r²SCAN", "program": "dft", "energy_above_hull_meV_per_atom": 20, "magnetic_order": "none"}, "notes_on_the_results": {"notes": ["The plasma frequency is 5.76 eV in the ab plane and 3.32 along c, with a root mean square of 5.08. On their own k-mesh, these sums have 0.29 states per eV and atom at the Fermi level.", "The resistivity times λ is 16.1 × 10⁻¹⁶ Ω m² in the ab plane and 36.4 along c, with a harmonic mean of 19.8."]}, "run_times": {"this_property": ["r²SCAN single point with band energies, 2 runs (8 atoms, 192 k-points): 14 s (bands at 50 k-points) and 15 s (bands at 105 k-points) on 4 vCPUs (AMD EPYC).", "r²SCAN single point with band energies, 10 runs (8 atoms, 192 k-points): from 9 s (bands at 252 k-points) to 36 s (bands at 2,090 k-points) on 16 vCPUs, summing to 3.1 min.", "BoltzTraP2, band interpolation and Boltzmann transport, 5 runs (8 atoms): from 6 s (4 bands, 50 irreducible k-points) to 26 s (5 bands, 1,568 irreducible k-points) on 4 vCPUs (AMD EPYC), summing to 64 s.", "BoltzTraP2, band interpolation and Boltzmann transport (8 atoms, 5 bands, 4,180 irreducible k-points): 1.8 min on 32 vCPUs (Intel Xeon).", "Together these used 1.9 vCPU-hours."]}}